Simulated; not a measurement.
{"film": "amorphous In–Ga–Zn oxide (In:Ga:Zn = 3:2:1)", "defect": "one Cl in place of an O", "series": "Cl atoms in place of O in amorphous In–Ga–Zn oxide (In:Ga:Zn = 3:2:1), from site to site", "method": "Plane-wave PAW DFT in our DFT code, at the one k-point (¼, ¼, ¼) and at the film's own fixed lattice. r²SCAN found the structures, with the middle of a smooth cutoff at 330 eV in the searches and then at 540 eV. HSE06, DD-PBE0 and HISS are single points at those structures, at 510 eV. DD-PBE0 has 1/ε∞ = 0.267 of exact exchange, by the film's calculated ε∞, and HISS is a double range-separated hybrid. An even number of electrons was relaxed without spin, and then tested for a lower magnetic state in r²SCAN, but not in the hybrids. \"HSE06, relaxed\" is no single point, but has each structure converged again in HSE06. At each charge DFT relaxed starting structures about the site. Where a first round of those gave a form of the wanted sort, with an even number of electrons, a learned potential proposed more. The lowest form of that sort was taken, which needn't be the lowest in the cell. Where hops were searched, it then settled, step by step, into any lower minimum that it reaches with its charge kept, either over less than 0.2 eV or, if that minimum is no hop away, by a way no higher than its lowest hop. The film wasn't annealed about it. At +1 it's the ion Cl⁻ at the chosen O's site, or within 2.5 Å of it. At −1, r²SCAN searched for a form that traps two further electrons on metals, of which one lies within 4.2 Å of that site or of the ion. Where there is none, or the level (+1/−1) lies over the conduction edge, it's a shallow donor as far as this search shows, and any such trap is at most metastable. Its starts had the ion at or beside its site, so that form and level are for an ion that has had no time to diffuse away. Parting into a neutral vacancy and a distant ion is often lower, and is estimated apart, where both were calculated. That adds the vacancy's formation energy to that of the added ion that is its cell's lowest in r²SCAN, with no interaction or barrier. Charge 0 wasn't searched, since all three traps of one electron that we tested gave it to the band in a larger cell. A hop moves the defect by over 1.5 Å, or changes which anions are bonded to each other. It keeps its charge all the way, and in r²SCAN has a barrier back of at least 0.15 eV. Ways on which the charge leaves for a band weren't aimed at, and don't count. A move of under 2.5 Å counts only if the ion both loses a metal and gains one. Changing places with an O was hardly searched. A hop may only cross the void that it's in, and leaving that can take several times as much, so the lowest doesn't show how mobile it is. Its hops were aimed at places between the film's atoms. Most leave its own site vacant, though an O may move in. Those by way of a second vacancy, which may be far lower, weren't searched. A hop's barrier is r²SCAN's highest saddle over the start, with no zero-point energy or correction for images. Where it has several, those within 0.1 eV of that one were tested too, and some lower ones, as where its prefactor is large. Its rate adds the waiting time over any of them that lengthens the wait by a quarter or more in some method. An untested one may still be the slowest. A rate is along that one way, and counts no time in any minimum but the start. A hop's end may fall further. A single hop may be undone, so these aren't the activation energies of diffusion. Climbing-image nudged elastic bands (NEBs) ran towards the likeliest neighbouring minima. A saddle was sought at each hump, and any that converged was relaxed down both sides, until saddles, or NEBs with no hump, joined the two ends, or a few rounds had run. The lowest hops found are given, with each sort of end in turn. Rates are from harmonic transition-state theory with quantum modes and no thermal expansion, times Skodje and Truhlar's tunnelling factor for a parabolic barrier. A prefactor is one saddle's rate divided by exp(−barrier/kT), so it includes the zero-point energy, which the barrier leaves out. Every method's rate has r²SCAN's prefactor, in which any other mode within 15 cm⁻¹ of zero counts as 15. The modes are the whole cell's, at the lower cutoff. Structures and charges are r²SCAN's. A way that was still unjoined after a few rounds of NEBs was dropped, unless those put it under every joined hop, in which case more were run. In, Ga and Zn count as bonded to O, F or N within 2.65, 2.35 and 2.5 Å, and to Cl within 0.35 more. Two anions are bonded within 2.1 Å, or 2.3 with Cl. A metal's count of O leaves out an added O₂. Its bond to O is broken or made if it passes that length by 0.15 Å on both sides.", "film's_making": "The film is modelled by 8 cubic, periodic and stoichiometric cells of 174 atoms, with no surface and no hydrogen of their own. A learned potential cooled each from a melt, at 10 K/ps from 1,900 to 700 K, at no pressure. r²SCAN relaxed the cells to zero pressure, though a cube keeps a shear stress of about 1 GPa, and aged them: it put a vacancy (neutral, and +2) or a proton at each O, or a hydride beside each metal atom, relaxed, undid that and relaxed again, and kept any form that was over 0.04 eV lower with no O–O or metal–metal bond. A wider search can still find lower ones. A sputtered or ALD film isn't made so, and its structure may differ.", "known_errors": "At 14 sites of seven such defects in two compositions, r²SCAN's search was repeated with about twice the starts and paths. Two, of F and Cl in an O's place, found lower starts and hadn't ended. Of the others' 14 lowest barriers, eight stayed within 0.05 eV, and six fell, by 3 to 23%, so a lower hop is often missed. Converged again in cells four times as large, in r²SCAN at the lower cutoff, 13 barriers moved by 0.06 eV (root mean square; 4% of their mean), and one of them by about 20%. Another, which moves 26 atoms, didn't converge there. At the same structures, 94 r²SCAN barriers, none of them O₂'s, differed in VASP by 0.05 eV (root mean square; 4% of their mean), and the oxide ion's by 9%. Against the RPA at the same structures, 131 barriers of F, Cl, N₂ and the oxide ion differed by 8% in r²SCAN, 4% in HSE06, 5% in DD-PBE0 and 14% in HISS (root mean squares, over their mean of 1.3 eV). These defects' prefactors weren't tested, and nor was the harmonic approximation.", "lab_check": "We know of no measured barrier or rate that is surely this defect's, so these values are unchecked.", "cell": {"atoms": "In36 Ga24 Zn12 O102", "side_Å": 12.98, "film's_density_g/cm³": 6.15}, "site": "cell 5, site 73 (In2Ga), an O that was chosen at random, apart from its cell's others", "charges": [{"charge": "+1", "start": {"it_is": "a chloride ion", "its_anions": [{"atom": "Cl", "its_metals_(and_how_many_O_each_has)": "Zn at 2.25 Å (3 O), In at 2.55 Å (4 O), Ga at 2.62 Å (4 O)", "Bader_charge_e": -0.65}]}, "search": "58 relaxations at neighbouring places, 44 NEBs and 39 saddles, some of which may be the same", "hops": [{"hop": "Cl moves to another place", "its_move_Å": 4.19, "its_metals": {"kept": "none", "lost": "InGaZn", "gained": "InZn"}, "from_its_site_at_the_start_and_the_end_Å": [2.0, 4.8], "an_O_ends_within_1_Å_of_where_it_was": false, "saddles_on_the_way": 3, "film's_change": {"furthest_move": "Cl by 4.19 Å", "move_over_0.5_Å": "1 Cl, 13 O, 1 Zn, 2 Ga and 2 In", "bonds_broken": "5 In–O, 4 Ga–O and 2 Zn–O", "bonds_made": "6 In–O, 3 Ga–O and 1 Zn–O"}, "saddle": {"its_unstable_mode_moves_most": "Cl", "its_anions": [{"atom": "Cl", "its_metals_(and_how_many_O_each_has)": "Ga at 2.55 Å (4 O), Ga at 2.63 Å (4 O)", "Bader_charge_e": -0.69}], "atoms_within_3.5_Å_of_the_moving_Cl_xyz": "Cl 0.00 0.00 0.00; Ga -0.98 -1.78 1.55; Ga -0.96 -1.62 -1.85; O -1.02 -2.51 -0.16; O 0.54 2.11 -1.63; O 0.74 -1.57 2.30; Zn -2.51 1.24 0.96; O -2.37 -0.52 1.71; O 2.19 1.63 1.17; Ga 0.91 0.65 -2.80; Ga 1.96 2.29 -0.47; O -0.75 -0.11 -2.98; Zn 1.96 -2.36 1.09; O 2.03 -0.79 -2.48; O -2.45 2.14 -0.67", "imaginary_wavenumber_cm⁻¹": 73}, "end": {"it_is": "a chloride ion", "its_anions": [{"atom": "Cl", "its_metals_(and_how_many_O_each_has)": "Zn at 2.42 Å (4 O), In at 2.61 Å (5 O)", "Bader_charge_e": -0.69}]}, "end_over_the_start_eV": {"r²SCAN": 0.3, "HSE06": 0.24, "DD-PBE0": 0.23, "HISS": 0.3, "HSE06, relaxed": 0.23}, "barrier_eV": {"r²SCAN": 1.0, "HSE06": 0.88, "DD-PBE0": 0.88, "HISS": 0.88, "HSE06, relaxed": 0.88}, "barrier's_range_across_methods": {"eV": 0.13, "percent_of_their_mean": 14}, "zero-point_change_eV": 0.04, "rates": {"100 °C": {"prefactor_THz": 0.63, "log10_of_the_rate_per_second": {"r²SCAN": -1.8, "HSE06": 0.0, "DD-PBE0": 0.0, "HISS": 0.0, "HSE06, relaxed": -0.1}, "range_in_decades": 1.7}, "250 °C": {"prefactor_THz": 0.74, "log10_of_the_rate_per_second": {"r²SCAN": 2.2, "HSE06": 3.4, "DD-PBE0": 3.4, "HISS": 3.4, "HSE06, relaxed": 3.4}, "range_in_decades": 1.2}, "400 °C": {"prefactor_THz": 0.79, "log10_of_the_rate_per_second": {"r²SCAN": 4.4, "HSE06": 5.3, "DD-PBE0": 5.3, "HISS": 5.3, "HSE06, relaxed": 5.3}, "range_in_decades": 1.0}}, "notes": ["Much of the cell rearranges on the way, so its barrier and prefactor may depend strongly on the cell's size."]}], "barriers_of_the_other_hops_that_were_found,_in_r²SCAN_at_the_lower_cutoff_eV": [1.23, 1.54, 1.9, 2.15, 2.26, 2.52, 2.79], "notes": ["While its hops were searched, it settled 0.25 eV under the first search's lowest form, in r²SCAN, and they start from there.", "r²SCAN's search also met a minimum 0.39 eV under the start, with the defect 1.0 Å away and 22 of the atoms moved by over 0.5 Å. That may be a gain of the film's own."]}], "note_on_the_runs": "A run of rough relaxations has up to four, with the time of all and the steps of the longest.", "run_times": ["rough r²SCAN relaxations of a search, in our DFT code, 16 runs (174 atoms): 410 to 3,980 s each on 4 vCPUs (AMD EPYC, AMD EPYC 9755, Intel Xeon).", "rough r²SCAN bands, with their saddles and descents, in our DFT code, 44 runs (174 atoms): 233 to 3,345 s each on 4 vCPUs (AMD EPYC, AMD EPYC 9755, Intel Xeon).", "r²SCAN saddle search and single point, in our DFT code (174 atoms): 230 s on 8 vCPUs (AMD EPYC).", "single points in HSE06, DD-PBE0, HISS, with the search for lower states, in our DFT code, 2 runs (174 atoms): 41 s each on one H100.", "HSE06 saddle search and single point, in our DFT code (174 atoms): 31 s on one H100.", "r²SCAN relaxation and single point, in our DFT code (174 atoms): 225 s on 8 vCPUs (AMD EPYC 9755).", "HSE06 relaxation and single point, in our DFT code (174 atoms): 23 s on one H100.", "the whole cell's rough r²SCAN force constants, by finite differences, in our DFT code, 3 runs (174 atoms): 194 to 224 s each on one H100.", "single points in r²SCAN, HSE06, DD-PBE0, HISS, with the search for lower states, in our DFT code, 2 runs (174 atoms): 43 s each on one H100."]}